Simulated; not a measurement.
{"property": "energy of slip along a plane", "host": "TiO2", "host_structure": "rutile-type", "slip": "slip by [1 0 -1] on (1 0 1)", "series": ["The slip by [1 0 -1] on (1 0 1) in rutile-type crystals", "Slip in rutile-type TiO2"], "definition": "It's the generalised stacking-fault energy: the excess over the perfect crystal, for each unit of area, as the crystal above a plane slips on that below. Its highest value is the unstable fault energy, and isn't a dislocation's Peierls barrier. On the straight path the atoms and the cell relax only along the normal. On the free path they also relax sideways, at right angles to the vector. No atom relaxes along the vector, and the plane keeps its smallest cell, so a lower route may exist. This slip was chosen for its wide gap and short vector, and needn't be one that the crystal uses. Where the plane has unlike gaps between its layers of atoms, the curve is for one of them, which the structure shows.", "method": "r²SCAN, with plane waves and PAW, in a leaning periodic cell of 54 atoms with no vacuum, and one slip plane in its 22 Å. The learned potential PET-MAD mapped 187 shifts, up to 1.9 Å to either side of the straight path, in each of 2 gaps between atomic planes, and chose the gap. Its lowest route gave the free path's starts. The plane waves faded out smoothly about a cutoff of 540 eV, with Gaussian smearing of 0.05 eV, and energies are taken to zero width. It was relaxed on 6×5×1 k-points, and its energy is on 10×9×1. The DFT code's search for lower electronic states ran on each final structure, and included magnetic ones. HSE06, PBEsol and LDA repeated the highest points as single points on r²SCAN's structures, at 510, 510 and 510 eV. The structures were scaled by 0.998 for PBEsol and 0.990 for LDA, which brings the pure host to that functional's own volume. HSE06 took the coarser mesh, and its energies add r²SCAN's change from that to the finer one. There is no spin–orbit coupling, and no vibration or temperature. Neighbours are listed out to 2.38 Å, or to 1.22 times the nearest one's distance if that is more.", "known_errors": "The energy of slip hasn't been checked against measurements. Cells half as long again moved six curves' tops by 0.3% on average. A search on a wider grid, with about four times the points, found no lower unbroken path for any of 20 curves drawn at random.", "doubts": ["Some of these results are doubtful; see the notes after them."], "geometry_r2SCAN": {"vector_in_the_printed_cells_ang": [0.0, 5.463, 0.0], "its_length_ang": 5.463, "gap_between_the_atomic_planes_ang": 0.757}, "straight_path": {"highest_energy_mJ_per_m2": {"r2SCAN": 2161, "HSE06": 2107, "PBEsol": 2017, "LDA": 2439}, "agreement": "The methods agree on the sign. They span 422, or 19% of their mean size.", "its_share_of_the_vector": 0.29, "steepest_slope_r2SCAN_GPa": 27.18, "curve_r2SCAN": {"share_of_the_vector": [0.062, 0.125, 0.188, 0.25, 0.29, 0.312, 0.375, 0.438, 0.5, 0.562, 0.625, 0.688, 0.75, 0.812, 0.875, 0.938], "energy_mJ_per_m2": [420, 1308, 1897, 2128, 2161, 2153, 2047, 1807, 1425, 1125, 1194, 1480, 1598, 1370, 871, 291], "restoring_stress_GPa": [23.47, 23.89, 11.12, 3.19, 0.06, -1.34, -4.92, -9.33, -11.96, -3.81, 7.05, 7.52, -1.5, -11.37, -17.0, -15.06], "expansion_along_the_normal_ang": [0.13, 0.47, 0.8, 0.95, 0.97, 0.96, 0.84, 0.61, 0.3, 0.08, 0.07, 0.18, 0.26, 0.25, 0.15, 0.02], "gap_on_the_mesh_eV": [2.27, 1.88, 1.54, 1.4, 1.41, 1.43, 1.56, 1.8, 2.12, 2.27, 2.28, 2.21, 2.12, 2.15, 2.24, 2.3], "shortest_distance_across_the_plane_ang": ["Ti–O 1.78", "Ti–O 1.73", "Ti–O 1.73", "Ti–O 1.72", "Ti–O 1.72", "Ti–O 1.72", "Ti–O 1.73", "Ti–O 1.75", "Ti–O 1.81", "Ti–O 1.96", "Ti–O 1.85", "Ti–O 1.77", "Ti–O 1.75", "Ti–O 1.74", "Ti–O 1.76", "Ti–O 1.82"]}, "at_the_highest_point_r2SCAN": {"on_the_coarser_mesh_mJ_per_m2": 2161, "nearest_inequivalent_atoms": [{"element": "O", "height_ang": -2.32, "neighbours_ang": "1 Ti at 1.826, 1 Ti at 2.014, 1 Ti at 2.045", "bader_charge_e": -1.22}, {"element": "O", "height_ang": -1.19, "neighbours_ang": "1 Ti at 1.850, 1 Ti at 1.884, 1 Ti at 2.241", "bader_charge_e": -1.22}, {"element": "Ti", "height_ang": -0.74, "neighbours_ang": "1 O at 1.723, 1 O at 1.826, 1 O at 1.850, 1 O at 1.884", "bader_charge_e": 2.24}, {"element": "O", "height_ang": 0.74, "neighbours_ang": "1 Ti at 1.723, 1 Ti at 1.949", "bader_charge_e": -1.08}, {"element": "O", "height_ang": 2.03, "neighbours_ang": "1 Ti at 1.847, 1 Ti at 1.882", "bader_charge_e": -1.09}, {"element": "Ti", "height_ang": 2.46, "neighbours_ang": "1 O at 1.847, 1 O at 1.882, 1 O at 1.949, 1 O at 2.020, 1 O at 2.051, 1 O at 2.150", "bader_charge_e": 2.35}], "cell_ang": [[4.596, 0.0, 0.0], [0.0, 5.463, 0.0], [0.0, -1.856, 23.327]], "atoms_ang": ["O 3.196 1.178 0.348", "O 3.698 3.910 0.348", "O 1.400 2.689 1.368", "O 0.898 -0.043 1.368", "Ti 0.000 3.867 1.930", "Ti 2.298 1.135 1.930", "O 3.196 5.045 2.868", "O 3.698 2.313 2.868", "O 1.400 1.093 3.888", "O 0.898 3.824 3.888", "Ti 0.000 2.271 4.450", "Ti 2.298 5.002 4.450", "O 3.196 3.449 5.386", "O 3.698 0.717 5.386", "O 1.400 -0.504 6.411", "O 0.898 2.228 6.411", "Ti 0.000 0.674 6.964", "Ti 2.298 3.406 6.964", "O 3.196 1.852 7.878", "O 3.698 4.584 7.878", "O 1.400 3.363 9.017", "O 0.898 0.632 9.017", "Ti 0.000 4.541 9.467", "Ti 2.298 1.810 9.467", "O 3.196 1.840 10.938", "O 3.698 4.572 10.938", "O 1.400 3.351 12.229", "O 0.898 0.620 12.229", "Ti 0.000 -0.934 12.667", "Ti 2.298 1.798 12.667", "O 3.196 0.244 13.594", "O 3.698 2.976 13.594", "O 1.400 1.755 14.620", "O 0.898 -0.977 14.620", "Ti 0.000 2.933 15.177", "Ti 2.298 0.201 15.177", "O 3.196 4.111 16.116", "O 3.698 1.379 16.116", "O 1.400 0.159 17.136", "O 0.898 2.890 17.136", "Ti 0.000 1.337 17.697", "Ti 2.298 -1.395 17.697", "O 3.196 2.515 18.636", "O 3.698 -0.217 18.636", "O 1.400 -1.438 19.656", "O 0.898 1.294 19.656", "Ti 0.000 -0.260 20.217", "Ti 2.298 2.472 20.217", "O 3.196 0.918 21.156", "O 3.698 3.650 21.156", "O 1.400 2.429 22.176", "O 0.898 -0.302 22.176", "Ti 0.000 3.607 22.737", "Ti 2.298 0.876 22.737"]}}, "free_path": {"highest_energy_mJ_per_m2": {"r2SCAN": 1910, "HSE06": 1810, "PBEsol": 1800, "LDA": 2198}, "agreement": "The methods agree on the sign. They span 398, or 21% of their mean size.", "its_share_of_the_vector": 0.25, "curve_r2SCAN": {"share_of_the_vector": [0.062, 0.125, 0.188, 0.25, 0.28, 0.312, 0.375, 0.438, 0.5, 0.562, 0.625, 0.688, 0.75, 0.812, 0.875, 0.938], "energy_mJ_per_m2": [292, 964, 1619, 1910, 1865, 1895, 1636, 1217, 704, 422, 564, 784, 887, 990, 707, 246], "restoring_stress_GPa": [16.04, 21.31, 15.06, 3.19, 2.3, -5.09, -9.09, -15.4, -13.82, -1.48, 7.73, 3.93, 3.56, -0.84, -12.7, -12.51], "expansion_along_the_normal_ang": [0.09, 0.25, 0.48, 0.78, 0.49, 0.43, 0.45, 0.26, 0.1, 0.02, 0.01, 0.02, 0.06, 0.05, 0.08, 0.01], "move_to_the_side_ang": [0.0, 0.0, -0.01, 0.0, -0.47, -0.74, -0.59, 0.0, 0.0, 0.0, 0.0, 0.0, 0.0, 0.0, 0.0, 0.0], "gap_on_the_mesh_eV": [2.31, 2.25, 2.0, 1.69, 2.31, 2.19, 2.18, 2.31, 2.32, 2.32, 2.32, 2.33, 2.3, 2.3, 2.32, 2.32], "shortest_distance_across_the_plane_ang": ["Ti–O 1.83", "Ti–O 1.77", "Ti–O 1.75", "Ti–O 1.73", "Ti–O 1.75", "Ti–O 1.72", "Ti–O 1.73", "Ti–O 1.80", "Ti–O 1.85", "Ti–O 1.93", "Ti–O 1.84", "Ti–O 1.79", "Ti–O 1.77", "Ti–O 1.77", "Ti–O 1.80", "Ti–O 1.85"]}, "at_the_highest_point_r2SCAN": {"on_the_coarser_mesh_mJ_per_m2": 1910, "nearest_inequivalent_atoms": [{"element": "O", "height_ang": -2.25, "neighbours_ang": "1 Ti at 1.844, 1 Ti at 2.028, 1 Ti at 2.040", "bader_charge_e": -1.21}, {"element": "O", "height_ang": -1.23, "neighbours_ang": "1 Ti at 1.833, 1 Ti at 1.854, 1 Ti at 2.159", "bader_charge_e": -1.21}, {"element": "Ti", "height_ang": -0.71, "neighbours_ang": "1 O at 1.727, 1 O at 1.833, 1 O at 1.844, 1 O at 1.854", "bader_charge_e": 2.25}, {"element": "O", "height_ang": 0.71, "neighbours_ang": "1 Ti at 1.727, 1 Ti at 1.949", "bader_charge_e": -1.08}, {"element": "O", "height_ang": 1.83, "neighbours_ang": "1 Ti at 1.798, 1 Ti at 1.881", "bader_charge_e": -1.11}, {"element": "Ti", "height_ang": 2.4, "neighbours_ang": "1 O at 1.798, 1 O at 1.881, 1 O at 1.949, 2 O at 2.058, 1 O at 2.089", "bader_charge_e": 2.36}], "cell_ang": [[4.596, 0.0, 0.0], [0.0, 5.463, 0.0], [0.003, -2.074, 23.144]], "atoms_ang": ["O 3.198 1.178 0.450", "O 3.689 3.910 0.450", "O 1.391 2.689 1.448", "O 0.900 -0.043 1.448", "Ti 0.006 3.867 2.031", "Ti 2.285 1.135 2.031", "O 3.196 5.045 2.964", "O 3.691 2.313 2.964", "O 1.390 1.093 3.958", "O 0.901 3.824 3.958", "Ti 0.015 2.271 4.545", "Ti 2.276 5.002 4.545", "O 3.201 3.449 5.468", "O 3.686 0.717 5.468", "O 1.389 -0.504 6.477", "O 0.902 2.228 6.477", "Ti -0.011 0.674 7.050", "Ti 2.303 3.406 7.051", "O 3.231 1.852 7.994", "O 3.656 4.584 7.993", "O 1.402 3.363 9.012", "O 0.889 0.632 9.012", "Ti 0.069 4.541 9.535", "Ti 2.222 1.810 9.536", "O 3.187 1.622 10.956", "O 3.705 4.353 10.958", "O 1.318 3.133 12.076", "O 0.980 0.401 12.076", "Ti 0.084 4.311 12.644", "Ti 2.215 1.579 12.644", "O 3.213 0.026 13.552", "O 3.681 2.757 13.552", "O 1.398 1.536 14.534", "O 0.899 -1.195 14.534", "Ti -0.016 2.714 15.119", "Ti 2.314 -0.017 15.119", "O 3.200 3.892 16.057", "O 3.693 1.161 16.057", "O 1.392 -0.060 17.058", "O 0.905 2.672 17.058", "Ti 0.021 1.118 17.643", "Ti 2.276 3.850 17.643", "O 3.201 2.296 18.571", "O 3.692 -0.435 18.571", "O 1.394 -1.656 19.566", "O 0.903 1.075 19.566", "Ti 0.008 -0.478 20.151", "Ti 2.289 2.253 20.151", "O 3.201 0.700 21.082", "O 3.692 3.431 21.082", "O 1.393 2.211 22.080", "O 0.903 -0.521 22.080", "Ti 0.013 3.389 22.664", "Ti 2.284 0.657 22.664"]}}, "perfect_crystal_r2SCAN": {"space_group": "P4_2/mnm (136)", "unstrained_cell_to_which_the_indices_refer": {"a_ang": 4.596, "b_ang": 4.596, "c_ang": 2.953, "alpha": 90.0, "beta": 90.0, "gamma": 90.0}, "bulk_modulus_at_fixed_shape_and_sites_GPa": 252, "unstrained_gap_eV": 2.22, "atoms": [{"element": "O", "neighbours_ang": "2 Ti at 1.947, 1 Ti at 1.980", "bader_charge_e": -1.19}, {"element": "Ti", "neighbours_ang": "4 O at 1.947, 2 O at 1.980", "bader_charge_e": 2.38}]}, "notes_on_the_results": {"doubts": ["Bonds far from the fault changed by up to 0.15 Å (8%), so the crystal is soft or unstable, and the energy depends on the cell's height."]}, "run_times": ["r²SCAN relaxation of the perfect crystal, in the DFT code (6 atoms): 18 s on 8 vCPUs (AMD EPYC).", "a search of paths of slip on the learned potential PET-MAD (30 atoms): 138 s on 16 vCPUs (Intel Xeon).", "r²SCAN single points of the perfect crystal, in the DFT code (54 atoms): 105 s on 8 vCPUs (AMD EPYC).", "r²SCAN relaxations and single points along a slip, in the DFT code, 33 runs (54 atoms): 221 to 1,286 s each on 16 vCPUs (AMD EPYC, Intel Xeon).", "HSE06 single points on r²SCAN's structures, in the DFT code (54 atoms): 1,665 s on 16 vCPUs (AMD EPYC).", "PBEsol search for the perfect crystal's volume, in the DFT code (6 atoms): 9 s on 8 vCPUs (Intel Xeon).", "PBEsol single points on r²SCAN's structures, in the DFT code (54 atoms): 1,218 s on 16 vCPUs (Intel Xeon).", "LDA search for the perfect crystal's volume, in the DFT code (6 atoms): 8 s on 8 vCPUs (Intel Xeon).", "LDA single points on r²SCAN's structures, in the DFT code (54 atoms): 623 s on 16 vCPUs (Intel Xeon)."]}